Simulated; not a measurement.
{"property": "segregation of a dopant, solute or vacancy to a planar fault", "host": "Pt", "host_structure": "fcc", "fault": "top of the slip by 1/6[1 1 -2] on (1 1 1)", "guest": "Ni on a site of Pt", "series": ["Guests on sites of Pt at the top of the slip by 1/6[1 1 -2] on (1 1 1) in fcc Pt"], "definition": "A segregation energy is that of the cell with the guest at a site, less that with it at the reference, 10.3 Å from the fault's middle. A negative one means that the fault binds the guest. The crystal has slipped by 0.88 of the vector, where its energy is highest, so a negative one lowers the barrier to slip.", "method": "r²SCAN, with plane waves and PAW, in a fixed periodic cell of 120 sites, in which the faults lie 23 Å apart and the guest 9.7 Å from its images. The learned potential PET-MAD, which knows no charge, relaxed 15 starts, with the guest or its neighbours pushed off each site. r²SCAN relaxed every atom, from each ideal site, keeping each start's symmetry, with each atomic plane's centre held sideways. The plane waves faded out smoothly about a cutoff of 570 eV, with Gaussian smearing of 0.2 eV, and energies are taken to zero width. It was relaxed on 4×4×1 k-points, and its energy is on 7×7×2. The DFT code's search for lower electronic states ran on each final structure, on the coarser mesh, and included magnetic ones. PBEsol and RPBE repeated the main sites as single points on r²SCAN's structures, at 360 and 360 eV. The structures were scaled by 0.994 for PBEsol and 1.013 for RPBE, which brings the pure host to that functional's own volume. There is no spin–orbit coupling, and no vibration or temperature. Neighbours are listed out to 3.40 Å, or to 1.22 times the nearest one's distance if that is more. The ideal sites, and any forms of the potential's, were relaxed both from a moment of 2 μB on the guest and from none.", "known_errors": "These segregation energies haven't been checked against measurements. Wider or longer cells, or denser k-meshes, moved the energies of ten substitutional solutes in nonmagnetic elemental metals by 0.005 eV (5%) on average, and at most by 0.02. Larger cells weren't tried in compounds. A search with three times the starts and no symmetry changed one of 13 cases drawn at random, none of them an interstitial, by over 0.01 eV. That was Ni in TiN, by 0.06, which can leave its site in several directions. A metal's expansion is an estimate, corrected by the finer mesh's stress and a guessed stiffness, and can differ by 0.05 Å from its relaxed structure's.", "doubts": ["Some of these results are doubtful; see the notes after them."], "segregation_energy_on_the_site_nearest_the_fault's_middle_eV": {"r2SCAN": 0.072, "PBEsol": 0.066, "RPBE": 0.057}, "agreement": "The methods agree on the sign. They span 0.015, or 23% of their mean size.", "lowest_site_near_the_fault": {"height_ang": -5.74, "segregation_energy_eV": {"r2SCAN": -0.032, "PBEsol": -0.018, "RPBE": -0.019}}, "sites": [{"height_ang": -1.17, "segregation_energy_eV": {"r2SCAN": 0.072, "PBEsol": 0.066, "RPBE": 0.057}, "r2SCAN": {"without_the_guest": {"neighbours_ang": "8 Pt at 2.787, 3 Pt at 2.806, 1 Pt at 2.950", "bader_charge_e": -0.01}, "neighbours_ang": "2 Pt at 2.697, 2 Pt at 2.739, 2 Pt at 2.752, 1 Pt at 2.761, 3 Pt at 2.768, 1 Pt at 2.772, 1 Pt at 2.911", "move_off_the_site_ang": 0.02, "bader_charge_e": 0.64, "moment_muB": 1.25, "segregation_on_the_coarser_mesh_eV": 0.076}}, {"height_ang": -3.47, "segregation_energy_eV": {"r2SCAN": -0.03, "PBEsol": -0.006, "RPBE": -0.011}, "r2SCAN": {"without_the_guest": {"neighbours_ang": "3 Pt at 2.782, 6 Pt at 2.787, 3 Pt at 2.806", "bader_charge_e": 0.01}, "neighbours_ang": "2 Pt at 2.728, 2 Pt at 2.732, 2 Pt at 2.740, 2 Pt at 2.753, 4 Pt at 2.762", "move_off_the_site_ang": 0.03, "bader_charge_e": 0.65, "moment_muB": 1.26, "segregation_on_the_coarser_mesh_eV": -0.031}}, {"height_ang": -5.74, "segregation_energy_eV": {"r2SCAN": -0.032, "PBEsol": -0.018, "RPBE": -0.019}, "r2SCAN": {"without_the_guest": {"neighbours_ang": "6 Pt at 2.784, 6 Pt at 2.787", "bader_charge_e": 0.0}, "neighbours_ang": "3 Pt at 2.713, 3 Pt at 2.726, 6 Pt at 2.758", "move_off_the_site_ang": 0.01, "bader_charge_e": 0.64, "moment_muB": 1.25, "segregation_on_the_coarser_mesh_eV": -0.037}}, {"height_ang": -8.01, "segregation_energy_eV": {"r2SCAN": -0.012}, "r2SCAN": {"without_the_guest": {"neighbours_ang": "12 Pt at 2.786", "bader_charge_e": 0.0}, "neighbours_ang": "6 Pt at 2.722, 6 Pt at 2.759", "move_off_the_site_ang": 0.0, "bader_charge_e": 0.64, "moment_muB": 1.24, "segregation_on_the_coarser_mesh_eV": -0.017}}, {"height_ang": -10.29, "role": "the reference", "stands_at_eV": 0.0, "r2SCAN": {"without_the_guest": {"neighbours_ang": "12 Pt at 2.787", "bader_charge_e": 0.0}, "neighbours_ang": "4 Pt at 2.723, 2 Pt at 2.726, 6 Pt at 2.759", "move_off_the_site_ang": 0.0, "bader_charge_e": 0.64, "moment_muB": 1.24}}], "change_in_the_fault's_energy_for_each_percent_of_those_sites_mJ_per_m2": {"about": "It's an estimate for dilute guests spread at random, with no segregation. One part sums the energies on the 6 atomic planes of Pt nearest the fault, and is uncertain by about 1.7, from the reference alone. The other is from the fault's own stress, as each per cent changes the lattice by −0.067%, taken as alike along all axes.", "r2SCAN": -2.5, "its_parts": {"from_the_sites": 0.5, "from_the_lattice": -2.9}}, "relaxation_volume_at_the_reference_from_the_cell's_pressure_r2SCAN_ang3": -3.1, "clean_fault_r2SCAN": {"energy_mJ_per_m2": 338, "expansion_along_the_normal_ang": 0.09, "volume_for_each_site_ang3": 15.37}, "perfect_crystal_r2SCAN": {"space_group": "Fm-3m (225)", "unstrained_cell_to_which_the_indices_refer": {"a_ang": 3.942, "b_ang": 3.942, "c_ang": 3.942, "alpha": 90.0, "beta": 90.0, "gamma": 90.0}, "bulk_modulus_at_fixed_shape_and_sites_GPa": 271}, "structures_r2SCAN": {"about": "The atoms are those nearest the guest, in Å from it, with z along the fault's normal.", "cell_ang": [[8.361, -4.827, 0.0], [0.0, 9.655, 0.0], [-0.167, 1.513, 22.847]], "at_a_height_of_-1.17_ang": ["Ni 0.000 0.000 0.000", "Pt -1.358 2.330 -0.014", "Pt 1.338 -2.343 -0.018", "Pt 1.225 -0.892 2.280", "Pt -0.159 1.506 2.283", "Pt 2.751 0.011 -0.013", "Pt 1.387 2.380 -0.011", "Pt -2.761 -0.004 -0.017", "Pt -1.383 -2.396 -0.019", "Pt -1.377 -0.798 -2.266", "Pt 0.001 1.584 -2.271", "Pt 1.374 -0.794 -2.273", "Pt -1.556 -0.901 2.289", "Pt 2.629 1.517 2.318", "Pt 2.801 1.617 -2.307", "Pt -2.804 1.615 -2.306", "Pt -0.004 -3.240 -2.307", "Pt -2.965 1.509 2.311", "Pt -0.173 -3.325 2.310", "Pt -0.166 -0.098 4.590", "Pt 1.224 3.920 2.315", "Pt 4.007 -0.902 2.313", "Pt -1.569 3.908 2.308", "Pt 2.602 -3.314 2.305", "Pt 0.000 4.816 -0.020", "Pt 4.172 -2.410 -0.021", "Pt -4.174 -2.412 -0.022", "Pt -1.398 3.997 -2.307", "Pt 1.390 0.801 -4.550", "Pt 2.765 -3.211 -2.308"], "at_the_reference": ["Ni 0.000 0.000 0.000", "Pt 0.000 1.577 -2.218", "Pt -0.001 -1.578 2.218", "Pt 1.367 0.789 2.221", "Pt -1.368 -0.791 -2.221", "Pt 1.368 -0.791 -2.221", "Pt -1.368 0.788 2.222", "Pt 1.379 2.389 0.002", "Pt 2.758 -0.001 0.001", "Pt -2.758 -0.001 0.001", "Pt -1.379 2.389 0.003", "Pt 1.379 -2.390 0.000", "Pt -1.380 -2.390 0.000", "Pt 2.801 1.618 -2.269", "Pt -2.802 1.618 -2.268", "Pt 0.000 -3.237 -2.269", "Pt 2.802 -1.619 2.270", "Pt 0.000 3.236 2.271", "Pt -2.803 -1.619 2.270", "Pt 1.392 -0.805 4.516", "Pt -1.393 -0.805 4.516", "Pt 0.000 1.608 4.517", "Pt -1.393 0.804 -4.518", "Pt 1.393 0.804 -4.518", "Pt 0.000 -1.609 -4.519", "Pt -1.397 4.000 -2.266", "Pt 2.766 3.209 2.268", "Pt 4.162 0.790 2.267", "Pt -4.162 0.790 2.268", "Pt 4.163 -0.791 -2.267"]}, "notes_on_the_results": {"doubts": ["r²SCAN magnetised the whole cell, though the host isn't a magnet."]}, "run_times": ["r²SCAN relaxation of the perfect crystal, in the DFT code (1 atoms): 16 s on 8 vCPUs (AMD EPYC).", "r²SCAN single points of the perfect crystal, in the DFT code (10 atoms): 279 s on 8 vCPUs (AMD EPYC).", "r²SCAN relaxations and single points along a slip, in the DFT code, 2 runs (10 atoms): 552 to 7,448 s each on 16 vCPUs (Intel Xeon, Intel Xeon 6975P-C).", "a search of a guest's sites and forms on the learned potential PET-MAD (120 atoms): 54 s on 16 vCPUs (AMD EPYC).", "r²SCAN runs of the wide cell without a guest, in the DFT code, 2 runs (120 atoms): 357 to 2,115 s each on 16 vCPUs (Intel Xeon 6975P-C).", "r²SCAN relaxation and single point of a guest at one site, in the DFT code (120 atoms): 13,026 s on 32 vCPUs (Intel Xeon).", "r²SCAN relaxation and single point of a guest at one site, in the DFT code, 9 runs (120 atoms): 138 to 232 s each on one H100.", "PBEsol search for the perfect crystal's volume, in the DFT code (1 atoms): 5 s on 8 vCPUs (AMD EPYC).", "PBEsol single points on r²SCAN's structures, in the DFT code, 4 runs (120 atoms): 46 s each on one H100.", "RPBE search for the perfect crystal's volume, in the DFT code (1 atoms): 5 s on 8 vCPUs (AMD EPYC).", "RPBE single points on r²SCAN's structures, in the DFT code, 4 runs (120 atoms): 50 to 53 s each on one H100."]}